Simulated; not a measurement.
{"series": "Adsorption of MeNH2 on monoclinic HfO₂(-111)", "what_changes": "how the surface is ended", "about": "These values are gathered from the members' own records, and the series may have further members that aren't given here. A pair of members is compared in the methods that have both. The methods disagree on it if two put it in opposite orders, each by more than any stated margin, and it's otherwise too close to tell if one is within that margin. Signs are counted likewise. A percentage is null where the mean size is within the margin. Agreement between methods doesn't show that they're right.", "quantities": [{"quantity": "adsorption energy, in eV", "methods_and_checks": ["Plane-wave PAW DFT, with one adsorbate in a periodic slab's cell. A learned potential proposed the poses, r²SCAN+rVV10 relaxed the best, and the other functionals took its lowest structure, which they relaxed again on metals and left as it was elsewhere, so another form may be lower in them. Each value is for the lowest structure found in which the adsorbate stays whole, counted from the clean slab and the free adsorbate, and is negative for binding. A member that reacted in every start, or in effect in its lowest structure, is missing. Reactions weren't searched for and no barrier was calculated, so a member with no remark on a lower product may be only metastable too. Members can also differ in their cell, as each one's coverage shows, and unlike surfaces in their slab's thickness and in how fully they're ended."], "members": [{"member": "bare monoclinic HfO₂(-111)", "note": "0.8 per nm²; N bonded to the surface's Hf at 2.34 Å, hydrogen-bonded", "r²SCAN+rVV10": -1.61, "rev-vdW-DF2": -1.44, "RPBE-D3": -1.39, "HSE06-D3": -1.59, "ωB97M-V": -1.63}, {"member": "fluorinated monoclinic HfO₂(-111), with 18.3 F per nm²", "note": "0.8 per nm²; N bonded to the surface's Hf at 2.36 Å, hydrogen-bonded, with 1 Hf–F bond of the slab opened; counted from a metastable form of the clean slab; its class is unchecked against measurements", "r²SCAN+rVV10": -1.65, "rev-vdW-DF2": -1.42, "RPBE-D3": -1.29, "HSE06-D3": -1.63, "ωB97M-V": -1.65}, {"member": "hydroxylated monoclinic HfO₂(-111), with 2.3 terminal OH and 2.3 bridging OH per nm²", "note": "0.8 per nm²; N bonded to the surface's Hf at 2.35 Å, hydrogen-bonded; its class is unchecked against measurements", "r²SCAN+rVV10": -1.59, "rev-vdW-DF2": -1.44, "RPBE-D3": -1.39, "HSE06-D3": -1.59, "ωB97M-V": -1.63}], "agreement": {"margin": 0.05, "all methods": {"on_each_member's_sign": {"agree": 3, "disagree": 0}, "on_each_pair's_order": {"agree": 0, "disagree": 1, "too_close_to_tell": 2}}, "rev-vdW-DF2 against r²SCAN+rVV10": {"on_each_member's_sign": {"agree": 3, "disagree": 0}, "on_each_pair's_order": {"agree": 0, "disagree": 0, "too_close_to_tell": 3}, "mean_difference": 0.183, "mean_absolute_difference_as_percent_of_the_mean_size": 11.3, "mean_absolute_difference_in_changes_between_members_as_percent_of_their_mean_size": null}, "RPBE-D3 against r²SCAN+rVV10": {"on_each_member's_sign": {"agree": 3, "disagree": 0}, "on_each_pair's_order": {"agree": 0, "disagree": 1, "too_close_to_tell": 2}, "mean_difference": 0.26, "mean_absolute_difference_as_percent_of_the_mean_size": 16.1, "mean_absolute_difference_in_changes_between_members_as_percent_of_their_mean_size": null}, "HSE06-D3 against r²SCAN+rVV10": {"on_each_member's_sign": {"agree": 3, "disagree": 0}, "on_each_pair's_order": {"agree": 0, "disagree": 0, "too_close_to_tell": 3}, "mean_difference": 0.0133, "mean_absolute_difference_as_percent_of_the_mean_size": 0.8, "mean_absolute_difference_in_changes_between_members_as_percent_of_their_mean_size": null}, "ωB97M-V against r²SCAN+rVV10": {"on_each_member's_sign": {"agree": 3, "disagree": 0}, "on_each_pair's_order": {"agree": 0, "disagree": 0, "too_close_to_tell": 3}, "mean_difference": -0.02, "mean_absolute_difference_as_percent_of_the_mean_size": 1.2, "mean_absolute_difference_in_changes_between_members_as_percent_of_their_mean_size": null}}}]}